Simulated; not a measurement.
{"property": "ideal shear strength", "host": "Fe", "host_structure": "bcc", "load": "shear on (1 1 2) along [1 1 -1]", "series": ["Ideal strengths of bcc Fe", "The ideal strength of bcc crystals in shear on (1 1 2) along [1 1 -1]"], "definition": "The crystal's (1 1 2) planes, whose normal is z, are sheared evenly towards [1 1 -1], which is x, with its atoms and the other five stresses relaxed. The ideal strength is the first peak of the true stress against the engineering strain, along a path that keeps the cell's periodicity and the symmetry that the load leaves. It is an upper bound for a crystal with no defects, and real ones usually fail far below it.", "method": "PBEsol, r²SCAN and RPBE each relaxed the crystal and followed its own path, in VASP 6.6.1 (a patched build), in a cell of 1 atom with 23,328 k-points and Methfessel–Paxton smearing of 0.16 eV. All values are from plane waves to 600 eV and the PAW dataset Fe_sv_GW. Stresses were corrected for the basis's Pulay stress. An optimiser of ours relaxed whatever the load's symmetry leaves free, until what was left should change the stress by about 1% or 0.02 GPa, though a point, even the peak, can be some 6% high where the crystal is about to give way. The highest point was then nudged, within that symmetry, and relaxed again more tightly. A fall of under 2% or 0.12 GPa isn't counted as a peak. The peak is the highest calculated point, so its strain can be off by half a step, and its stress can be about 2% low. The runs had collinear spin, from a ferromagnetic start. PBEsol's path was tested near its highest stress, and further back if it was unstable there. The test took the phonons by finite displacements (Phonopy), at the 32 wavevectors of a supercell of 32 atoms with 256 k-points, and long waves in every direction from the elastic constants under that stress. It misses instabilities at other wavevectors, and any that has healed by that strain. Wavevectors are in the conventional cell's reciprocal vectors. There is no spin–orbit coupling, zero-point motion or temperature.", "known_errors": "On the cases calculated so far, the main method missed its check against published measurements, most of them taken from abstracts or at second hand: a crystal's lowest limit in shear differed from the stress at an indenter's first pop-in by 38% (1.9 GPa) at the median of 22 crystals, and was the higher in 12, and the order was right in 83% of the pairs whose measurements differ by over 30%. In a sample of cases, a finer k-mesh with less smearing moved most peaks by under 1%, but several metals' by up to 7%. Where a curve pauses, the mesh can also decide whether that pause counts as the first peak, and so change the value severalfold. Single points in a second code, our DFT code, on the same structures gave most peak stresses within 2%, and all over 1 GPa within 6%. A metal's first slope is less certain than its peak. r²SCAN overstates ferromagnetic metals' moments, so PBEsol is the main method here.", "doubts": ["Some of these results are doubtful; see the notes after them."], "peak_stress_GPa": {"PBEsol": 17.3, "r2SCAN": 12.7, "RPBE": 13.6}, "agreement": "The methods span 4.6 GPa, or 32% of their mean size.", "strain_at_the_peak_percent": {"PBEsol": 35.0, "r2SCAN": 35.0, "RPBE": 35.0}, "how_the_path_ends": {"PBEsol, r2SCAN and RPBE": "The stress passes through a smooth peak."}, "earlier_instability": "In PBEsol the path becomes unstable at about 24.2% strain and 15.1 GPa, which is 87% of its highest stress, by a long elastic wave that runs along about (0, -1, 0) in x, y and z and moves the atoms along (0.9, 0, 0.3). Beyond that the crystal would leave this path. It may fail there, or turn into a less symmetric form that carries more, which wasn't followed.", "peak_stress_over_modulus_under_this_load_PBEsol": 0.193, "unstrained_crystal": {"space_group": "Im-3m (229)", "conventional_cell_to_which_the_indices_refer": {"PBEsol": {"a_ang": 2.788}, "r2SCAN": {"a_ang": 2.862}, "RPBE": {"a_ang": 2.861}}, "modulus_under_this_load_from_the_elastic_constants_PBEsol_GPa": 90, "the_same_from_a_parabola_through_the_path's_first_three_points_PBEsol_GPa": 91, "structure_PBEsol": {"cell_ang": [[-0.805, 1.971, 1.138], [-0.805, -1.971, 1.138], [2.415, 0.0, 0.0]], "atoms_ang": ["Fe 0.000 0.000 0.000"]}}, "path_PBEsol": {"columns": ["strain_percent", "stress_GPa", "energy_meV_per_atom", "volume_change_percent", "strain_along_z_percent", "the_Fe–Fe_bond_that_stretches_most_ang", "moment_muB_per_cell"], "rows": ["0.0 | 0.0 | 0.0 | 0.0 | 0.0 | 2.415 | 2.1", "1.4 | 1.29 | 0.6 | 0.0 | -0.1 | 2.422 | 2.1", "3.5 | 3.27 | 3.9 | 0.0 | -0.3 | 2.436 | 2.1", "7.0 | 6.49 | 15.6 | 0.3 | -0.3 | 2.465 | 2.11", "10.5 | 9.28 | 34.7 | 0.7 | 0.0 | 2.504 | 2.13", "14.0 | 11.1 | 59.3 | 1.3 | 0.7 | 2.551 | 2.17", "17.5 | 12.5 | 87.8 | 2.0 | 1.4 | 2.599 | 2.19", "21.0 | 13.9 | 119.8 | 2.5 | 1.8 | 2.644 | 2.19", "24.5 | 15.2 | 155.2 | 3.1 | 2.2 | 2.689 | 2.2", "28.0 | 16.3 | 193.6 | 3.7 | 2.5 | 2.734 | 2.2", "31.5 | 17.1 | 234.4 | 4.3 | 2.8 | 2.783 | 2.2", "35.0 | 17.3 | 276.9 | 4.8 | 2.9 | 2.828 | 2.18", "38.5 | 16.8 | 318.9 | 4.9 | 1.9 | 2.854 | 2.13"]}, "tests_of_stability_PBEsol": {"columns": ["strain_percent", "lowest_phonon", "stiffness_of_the_softest_long_wave_GPa"], "rows": ["21.0 | 3.39 THz at q = (0.5, 0.5, 0) | 10.2", "24.5 | 2.86 THz at q = (0.5, 0.5, 0) | -1.1", "28.0 | 2.22 THz at q = (0.5, 0.5, 0) | -13.4", "31.5 | 1.36 THz at q = (0.5, 0.5, 0) | -24.5"]}, "path_r2SCAN_strain_percent_and_stress_GPa": "0.0 0.0; 1.4 0.69; 3.5 1.61; 7.0 2.55; 10.5 4.81; 14.0 7.29; 17.5 9.57; 21.0 10.8; 24.5 11.6; 28.0 12.2; 31.5 12.7; 35.0 12.7; 38.5 12.4", "path_RPBE_strain_percent_and_stress_GPa": "0.0 0.0; 1.4 0.94; 3.5 2.33; 7.0 4.35; 10.5 6.2; 14.0 8.0; 17.5 9.68; 21.0 11.1; 24.5 12.2; 28.0 13.0; 31.5 13.5; 35.0 13.6; 38.5 13.3; 42.0 12.6", "at_the_highest_stress_PBEsol": {"space_group": "C2/m (12)", "stresses_xx_yy_zz_yz_xz_xy_GPa_tension_positive": [0.0, -0.01, 0.01, 0.0, 17.3, 0.0], "bonds_in_the_cell_with_their_lengths_unstrained_and_here_ang": ["1 Fe–Fe: 2.41 to 2.83", "2 Fe–Fe: 2.79 to 3.08", "2 Fe–Fe: 2.41 to 2.40", "1 Fe–Fe: 2.41 to 2.36", "1 Fe–Fe: 2.79 to 2.47"], "structure": {"cell_ang": [[-0.388, 2.055, 1.172], [-0.388, -2.055, 1.172], [2.359, 0.0, 0.0]], "atoms_ang": ["Fe 0.000 0.000 0.000"]}}, "notes_on_the_results": {"doubts": ["The functionals can differ widely in Fe. In tension along [1 0 0], PBEsol's peak is over 80% higher than r²SCAN's and RPBE's."]}, "run_times": ["PBEsol relaxation of the crystal, in VASP (1 atoms): 169 s on 16 vCPUs (AMD EPYC).", "PBEsol relaxations along the path, in VASP, 6 runs (1 atoms): 995 to 1,820 s each on 16 vCPUs (AMD EPYC, Intel Xeon).", "PBEsol phonons and stiffness of the unstrained crystal, in VASP (32 atoms): 4,763 s on 32 vCPUs (AMD EPYC).", "PBEsol phonons and stiffness of the strained crystal, in VASP, 4 runs (32 atoms): 16,225 to 20,410 s each on 32 vCPUs (AMD EPYC).", "r²SCAN relaxation of the crystal, in VASP (1 atoms): 167 s on 16 vCPUs (AMD EPYC).", "r²SCAN relaxations along the path, in VASP, 12 runs (1 atoms): 1,290 to 2,989 s each on 16 vCPUs (AMD EPYC, Intel Xeon).", "RPBE relaxation of the crystal, in VASP (1 atoms): 84 s on 16 vCPUs (AMD EPYC).", "RPBE relaxations along the path, in VASP, 6 runs (1 atoms): 1,271 to 2,305 s each on 16 vCPUs (AMD EPYC)."]}